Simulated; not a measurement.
{"material": "Ibam SiSe₂(100) on Pmn2₁ Cu₂ZnSiS₄(110)", "family": "junctions of semiconductors and insulators", "design": {"substrate": "Cu2ZnSiS4", "film": "SiSe2", "fit": 1}, "method": "One abrupt interface between two stoichiometric slabs in vacuum, at 0 K, with the film strained to the substrate. Indices are on the axes of each space group's standard setting. Each crystal was relaxed beforehand in r²SCAN+rVV10 in VASP. The learned potential PET-MAD ranked its faces and endings, and with D3 chose the arrangement, and but for magnetic metals and some other magnets set the film's thinning and inner displacements and each slab's far face, which DFT holds as they are. r²SCAN+rVV10 in our DFT code (PAW, 480 eV, dipole correction) relaxed up to 6 Å on each side of the interface, and the same atoms of each slab alone, for up to three pairs of endings. The values are those of the pair with the highest work of separation less the cost of its two cuts, which is the potential's less what the bare slabs gain in DFT. Band edges are those of the unstrained bulk crystals in HSE06, plus any spin–orbit shift from r²SCAN in VASP, lined up by the atoms' potentials in each slab's middle, and followed to the interface along any field there.", "check_against_measurements": {"summary": "The valence offsets were compared with published measurements on 103 pairs, whatever face was measured, and the conduction offsets on 40, many of them derived from measured gaps. They were 0.91 and 0.93 eV off (root mean square). Half of the valence offsets were within 0.38 eV, but 19 missed by over 1 eV, and the worst by 3.9 eV. Sorted afterwards, those with a face that is said to be made neutral by a partly filled plane, or with a warning of a field, did no better than predicting no change, and those with a gap of over 6 eV were about 1.2 eV off. The work and the dipole are unchecked. About a fifth of the library was added after this comparison: most of its magnets, ordered alloys and semimetals, every crystal of over 24 atoms, and those with Pr, Nd or a noble gas.", "properties": {"valence offset": {"bar": "missed, with a mean error in a change of 0.92 eV, against a bar of 0.35 and 1.76 for predicting no change", "least_change_taken_as_resolved": "0.95 eV"}, "conduction offset": {"bar": "missed, with a mean error in a change of 0.70 eV, against a bar of 0.35 and 1.42 for predicting no change", "least_change_taken_as_resolved": "0.95 eV"}}}, "known_limit": "Our DFT code often warns that a k-mesh, which is shifted off Γ, lacks the crystal's symmetry. For 107 bulk crystals with that warning, the HSE06 gaps were within 0.1 eV of VASP's. Its effect on the slabs is untested.", "warnings": ["Nothing tests how far the two crystals would react in time, or whether this interface could be grown. Other faces, endings or oxygen contents can give very different values."], "substrate": {"formula": "Cu2ZnSiS4", "space_group": "Pmn2_1", "lattice_lengths_A": [7.283, 6.384, 6.099], "face": "(110)", "cells_in_the_ending": 1, "outer_planes_before_relaxing": "ZnS, CuS at 0.4 Å, CuS at 1.1 Å, SiS at 1.6 Å", "on_the_relaxed_bare_face": "each element's outermost atom lies at a depth of 0.0 Å for S, 0.7 Å for Zn, 0.9 Å for Cu and 1.6 Å for Si", "hse06_gap_eV": 2.7, "r2scan_rvv10_gap_without_spin_orbit_coupling_eV": 1.81, "spin_orbit_coupling_included": true, "bare_ionisation_energy_eV": 5.7, "bare_electron_affinity_eV": 3.0}, "film": {"formula": "SiSe2", "space_group": "Ibam", "lattice_lengths_A": [6.008, 9.642, 5.851], "face": "(100)", "cells_in_the_ending": 1, "outer_planes_before_relaxing": "Se₂, Si₂ at 1.3 Å, Se₂ at 2.6 Å", "on_the_relaxed_bare_face": "each element's outermost atom lies at a depth of 0.0 Å for Se and 1.3 Å for Si", "note": "The lattice lengths are the unstrained crystal's, and the bare levels the strained film's.", "hse06_gap_eV": 2.66, "r2scan_rvv10_gap_without_spin_orbit_coupling_eV": 2.04, "spin_orbit_coupling_included": true, "bare_ionisation_energy_eV": 6.27, "bare_electron_affinity_eV": 3.61}, "fit": "1 cell of SiSe₂(100) on 1 of Cu₂ZnSiS₄(110), with [001] along [001], in 59.1 Å² and 100 atoms; the film is strained by +4.2% and +0.4% in the plane and +0.1% along its normal", "values": {"valence_offset_eV": -0.9, "conduction_offset_eV": -0.94, "work_of_separation_J_per_m2": 0.31, "shortest_distance_across_A": 2.59, "interface_dipole_eV": -0.33, "alignment": "staggered (type II), with the lower conduction edge in SiSe₂ and the higher valence edge in Cu₂ZnSiS₄"}, "standard_errors": {}, "definitions": {"valence_offset_eV": "The film's valence edge less the substrate's.", "conduction_offset_eV": "The film's conduction edge less the substrate's.", "work_of_separation_J_per_m2": "The energy to part the interface into two relaxed slabs, with the film still strained.", "shortest_distance_across_A": "The shortest distance between an atom of the substrate and one of the film.", "interface_dipole_eV": "How far joining raises the film's levels against the substrate's, from where a common vacuum level puts them."}, "search": ["the learned potential PET-MAD, with D3's dispersion, relaxed 32 placings, and has a work of separation of 0.36 J/m² for this one", "Cu₂ZnSiS₄ ends, before relaxing and in one cell of its face, in ZnS, CuS at 0.4 Å, CuS at 1.1 Å, SiS at 1.6 Å", "SiSe₂ ends, before relaxing and in one cell of its face, in Se₂, Si₂ at 1.3 Å, Se₂ at 2.6 Å"], "other_endings": [], "bonding": "shortest distance across 2.59 Å (Se–Cu, the film's atom first); contacts within 1.17 times their covalent radii and 0.7 Å of both atoms' shortest: Se–Cu 3.4 per nm² at 2.59–2.60 Å", "structure": {"cell_A": [[6.099, 0.0, 0.0], [0.0, 9.685, 0.0], [0.0, 0.0, 50.4]], "symbols": "Zn S Cu S Cu S Si S S Si S Cu S Cu S Zn Zn S Cu S Cu S Si S S Si S Cu S Cu S Zn Zn S Cu S Cu S Si S S Si S Cu S Cu S Zn Zn S Cu S Cu S Si S S Si S Cu S Cu S Zn Se Se Si Si Se Se Se Se Si Si Se Se Se Se Si Si Se Se Se Se Si Si Se Se Se Se Si Si Se Se Se Se Si Si Se Se", "substrate_atoms": 64, "positions_from_the_learned_potential_A": [[5.89, 3.18, 7.41], [3.77, 2.81, 6.73], [2.88, 4.63, 7.66], [0.77, 5.22, 7.24], [5.8, 9.26, 8.49], [3.73, 9.22, 7.82], [3.11, 1.48, 8.27], [0.94, 1.41, 8.23], [4.02, 5.85, 9.12], [0.07, 5.77, 9.17], [0.85, 7.72, 9.57], [3.13, 7.93, 9.56], [3.8, 2.17, 10.23], [6.08, 2.22, 10.16], [0.74, 4.35, 10.65], [3.09, 4.37, 10.66], [0.04, 8.44, 11.65], [3.82, 8.41, 11.66], [3.03, 0.83, 11.95], [0.77, 0.94, 11.99], [6.08, 5.02, 12.69], [3.82, 5.07, 12.8], [3.09, 7.06, 13.15], [0.95, 7.02, 13.2], [4.0, 1.6, 13.86], [0.05, 1.55, 13.91], [0.77, 3.54, 14.26], [3.03, 3.6, 14.37], [3.82, 7.67, 15.08], [6.08, 7.78, 15.12], [0.75, 0.23, 15.43], [3.09, 0.19, 15.46], [0.04, 4.21, 16.4], [3.8, 4.18, 16.44], [3.03, 6.31, 16.75], [0.77, 6.42, 16.79], [6.08, 0.81, 17.49], [3.82, 0.86, 17.6], [3.09, 2.85, 17.95], [0.95, 2.81, 18.0], [4.0, 7.07, 18.66], [0.05, 7.03, 18.71], [0.77, 9.02, 19.07], [3.03, 9.07, 19.17], [3.82, 3.45, 19.89], [6.08, 3.57, 19.93], [0.77, 5.69, 20.22], [3.1, 5.65, 20.24], [0.05, 0.04, 21.2], [3.81, 0.0, 21.22], [3.03, 2.11, 21.64], [0.76, 2.23, 21.62], [0.06, 6.19, 22.32], [3.87, 6.35, 22.34], [3.12, 8.32, 22.71], [0.97, 8.27, 22.73], [4.01, 2.95, 23.52], [0.08, 2.9, 23.57], [0.68, 4.85, 24.03], [2.88, 4.91, 23.74], [3.79, 8.89, 24.66], [5.99, 9.3, 24.42], [0.71, 1.6, 25.15], [2.86, 1.27, 24.5], [1.52, 2.82, 43.65], [4.57, 0.46, 43.67], [6.09, 1.63, 42.41], [3.04, 1.62, 42.41], [1.51, 0.41, 41.19], [4.56, 2.82, 41.17], [4.23, 7.64, 40.61], [1.18, 5.32, 40.62], [2.7, 6.48, 39.34], [5.75, 6.47, 39.34], [4.22, 5.33, 38.06], [1.17, 7.63, 38.07], [1.17, 2.78, 37.63], [4.22, 0.49, 37.63], [5.75, 1.64, 36.34], [2.7, 1.64, 36.34], [1.17, 0.49, 35.05], [4.22, 2.79, 35.06], [4.22, 7.63, 34.62], [1.17, 5.33, 34.62], [2.7, 6.48, 33.34], [5.75, 6.48, 33.34], [4.22, 5.33, 32.05], [1.17, 7.63, 32.06], [1.17, 2.78, 31.62], [4.22, 0.49, 31.62], [5.74, 1.64, 30.34], [2.69, 1.63, 30.34], [1.16, 0.49, 29.05], [4.21, 2.75, 29.02], [3.75, 7.6, 28.72], [0.7, 5.15, 28.58], [2.23, 6.43, 27.46], [5.27, 6.44, 27.45], [3.74, 5.26, 26.18], [0.7, 7.75, 26.35]], "relaxed_positions_A": [[5.89, 3.18, 7.41], [3.77, 2.81, 6.73], [2.88, 4.63, 7.66], [0.77, 5.22, 7.24], [5.8, 9.26, 8.49], [3.73, 9.22, 7.82], [3.11, 1.48, 8.27], [0.94, 1.41, 8.23], [4.02, 5.85, 9.12], [0.07, 5.77, 9.17], [0.85, 7.72, 9.57], [3.13, 7.93, 9.56], [3.8, 2.17, 10.23], [6.08, 2.22, 10.16], [0.74, 4.35, 10.65], [3.09, 4.37, 10.66], [0.04, 8.44, 11.65], [3.82, 8.41, 11.66], [3.03, 0.83, 11.95], [0.77, 0.94, 11.99], [6.08, 5.02, 12.69], [3.82, 5.07, 12.8], [3.09, 7.06, 13.15], [0.95, 7.02, 13.2], [4.0, 1.6, 13.86], [0.05, 1.55, 13.91], [0.77, 3.54, 14.26], [3.03, 3.6, 14.37], [3.82, 7.67, 15.08], [6.08, 7.78, 15.12], [0.75, 0.23, 15.43], [3.09, 0.19, 15.46], [0.04, 4.21, 16.4], [3.8, 4.18, 16.44], [3.03, 6.31, 16.75], [0.77, 6.42, 16.79], [6.08, 0.81, 17.49], [3.82, 0.86, 17.6], [3.09, 2.85, 17.95], [0.95, 2.81, 18.0], [4.0, 7.07, 18.66], [0.05, 7.03, 18.71], [0.77, 9.02, 19.07], [3.03, 9.07, 19.17], [3.82, 3.45, 19.89], [6.08, 3.57, 19.93], [0.76, 5.7, 20.23], [3.08, 5.65, 20.23], [0.04, 0.03, 21.18], [3.8, 0.01, 21.22], [3.03, 2.12, 21.63], [0.76, 2.22, 21.62], [0.03, 6.23, 22.33], [3.86, 6.35, 22.34], [3.12, 8.32, 22.71], [0.97, 8.28, 22.74], [4.01, 2.95, 23.52], [0.09, 2.9, 23.57], [0.69, 4.86, 24.01], [2.88, 4.9, 23.75], [3.8, 8.9, 24.66], [5.99, 9.31, 24.44], [0.72, 1.62, 25.15], [2.86, 1.27, 24.48], [1.51, 2.81, 43.66], [4.56, 0.45, 43.68], [6.08, 1.62, 42.42], [3.03, 1.62, 42.42], [1.51, 0.41, 41.2], [4.56, 2.82, 41.18], [4.22, 7.63, 40.62], [1.17, 5.32, 40.63], [2.69, 6.48, 39.35], [5.74, 6.47, 39.35], [4.21, 5.33, 38.07], [1.16, 7.62, 38.08], [1.17, 2.78, 37.64], [4.21, 0.49, 37.64], [5.74, 1.63, 36.35], [2.69, 1.63, 36.35], [1.16, 0.48, 35.06], [4.21, 2.78, 35.07], [4.21, 7.62, 34.63], [1.16, 5.33, 34.63], [2.69, 6.47, 33.35], [5.74, 6.47, 33.35], [4.21, 5.33, 32.06], [1.16, 7.62, 32.06], [1.17, 2.78, 31.63], [4.21, 0.49, 31.63], [5.73, 1.63, 30.34], [2.68, 1.62, 30.35], [1.15, 0.47, 29.07], [4.2, 2.75, 29.04], [3.77, 7.6, 28.72], [0.71, 5.16, 28.59], [2.24, 6.44, 27.45], [5.28, 6.43, 27.44], [3.74, 5.25, 26.19], [0.7, 7.75, 26.34]], "largest_force_eV_per_A": 0.022}, "run_times": ["structure search with the learned potential PET-MAD and D3 (100 atoms): 192 s on 16 vCPUs (Intel Xeon).", "r²SCAN+rVV10 potentials and edges of a bulk crystal in our DFT code, 2 runs (6 to 16 atoms): 6 to 27 s each on 16 vCPUs (AMD EPYC).", "HSE06 band edges of a bulk crystal in our DFT code, 2 runs (6 to 16 atoms): 11 to 15 s each on 16 vCPUs (AMD EPYC).", "r²SCAN+rVV10 relaxation of a slab in our DFT code, 3 runs (36 to 100 atoms): 27 to 223 s each on 16 vCPUs (Intel Xeon).", "r²SCAN+rVV10 single point of a slab in our DFT code, 3 runs (36 to 100 atoms): 22 to 118 s each on 16 vCPUs (Intel Xeon)."]}